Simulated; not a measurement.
{"subject": "Diffusion of the Si interstitial along the coincidence interface of C54 TiSi2(001) with Si-terminated 3C-SiC(111)", "series": ["Interstitials diffusing along the coincidence interface of C54 TiSi2(001) with Si-terminated 3C-SiC(111), in which the moving element changes", "Diffusion of the Si interstitial along interfaces of TiSi2 (C54), in which the liner or cap changes"], "method": "Plane-wave PAW r²SCAN, at a cutoff of 390 eV, with no spin–orbit coupling, zero-point energy, tunnelling or entropy. The periodic cell has 119 sites and one defect, 8.2 Å from its images. Its size is fixed, as are the atoms at its second interface, 14.9 Å away through the TiSi2 and 10.3 Å on the other side. The perfect crystal's cell has 96 sites, and meshes that are about as dense. A learned potential proposed the defect's forms and the hops between them, some of several atoms at once, from 4.5 Å into the TiSi2, where heights are negative, to 1.0 Å beyond the interface. Any Si site of the SiC in that zone counted as the wire's do. An optimiser of ours then relaxed on r²SCAN's forces the forms that might be lowest, and the forms and saddles of the lowest routes, aiming at 0.03 eV/Å, on 6 k-points and with a Gaussian smearing of 0.25 eV. Those runs had no spin. For some lesser hop it found only a path that stays under the route's top, and no saddle. Hops in which atoms pass from site to site in a ring round the cell, or that take an antisite about half its width from the rest of the defect, were left out. Each relaxed hop was traced from end to end, in steps that move no atom by more than about 1 Å, so a short one may have no points but its ends and its top. No frequencies were calculated. Each energy is a single point on 39 k-points, with a search for lower electronic states, extrapolated from a smearing of 0.15 eV. There the program solves a few k-points and interpolates to the rest, and the search's trials take a coarser mesh. The other methods are such single points on r²SCAN's deciding structures, on 39 k-points, scaled to their own volume of TiSi2: PBEsol (390 eV, lengths × 0.996) and RPBE (390 eV, lengths × 1.0114). Lengths, charges and moments are r²SCAN's. A route is a chain of hops that carries the defect on without end, at least partly along the named direction, and its migration barrier is its highest point over that defect's lowest form. Forms with Si on the other element's site, beside an extra atom of that, were sought too, and a barrier counts from one if it's lowest. Hops to them weren't sought systematically, though any that turned up count, and that atom wasn't followed away. The clean interface has the crystal's composition, and a strongly bound defect may mean that a real one doesn't. Each migration barrier counts from the lowest state in its own cell, so where the interface binds the mover it can have a higher one than the crystal and still carry more.", "known_errors": "In random cases without a gap, a second search, twice as hard and on another potential, changed the easiest direction's value by 0.03 eV on average (2% of the mean value), and by over 0.1 eV in 4 of 32, and the other direction's by 0.02 eV on average (1% of the mean value), and by over 0.1 eV in 3 of 32. In tests, mostly of metals' grain boundaries, a new search in a cell of about twice the area changed the easiest direction's value by 0.15 eV on average (8% of the mean value), and by over 0.1 eV in 7 of 12, and the other direction's by 0.13 eV on average (6% of the mean value), and by over 0.1 eV in 3 of 11. One ordered boundary or interface at 0 K isn't a real one, which is more disordered and has many routes.", "lab_check": "This sort missed its lab check, of activation energies along wires' interfaces. Differences between liners or caps were off by 0.39 eV, or 128% of their measured size. Real liners and caps are often amorphous, and ours are crystals.", "clean_interface": {"method": "r²SCAN", "surface_cells_of_wire_and_partner": [3, 7], "angle_between_their_shortest_lattice_vectors_deg": 10.7, "wire_strain_percent": 0, "partner_principal_strains_percent": [1.6, 1.0], "wire_thickness_A": 14.9, "partner_thickness_A": 10.3, "wire_atoms_in_a_full_layer": 9, "wire_atoms_added_at_the_interface": 0, "wires_outer_layers": [{"atoms": 9, "spacing_from_the_partners_first_layer_A": 2.26}], "pairs_across_the_interface": {"Si-C": {"shortest_A": 3.11}, "Si-Si": {"shortest_A": 2.36, "within_2.66_A": {"pairs_per_nm2": 10.2, "mean_A": 2.51}}, "Ti-C": {"shortest_A": 2.49, "within_2.83_A": {"pairs_per_nm2": 3.4, "mean_A": 2.57}}, "Ti-Si": {"shortest_A": 2.61, "within_3.25_A": {"pairs_per_nm2": 15.3, "mean_A": 2.81}}}, "work_of_separation_J_m2": 2.83, "parted_face": "The faces keep the interface's own arrangement or number of atoms, so they aren't both perfect.", "work_of_adhesion_against_a_perfect_face_J_m2": 2.8, "work_of_parting_one_layer_within_the_wire_J_m2": 2.85, "found_by": "learned potentials' searches over translations and the number of the wire's formula units, with the lowest forms relaxed in r²SCAN. The orientation and termination were chosen, and the interface was kept sharp.", "antisites": "The clean interface already has Ti on a site of the crystal's Si (0.8 Å from the plane) and Si on a site of the crystal's Ti (1.4 Å from the plane). Sites here are named by their atoms in the clean cell. So a guest or vacancy in such an atom's place is really on the other sublattice, and its binding includes that antisite's removal, while the other element in its place restores the crystal's order."}, "doubts": ["Some of these results are doubtful; see the notes after them."], "in_the_perfect_crystal": [{"defect": "the Si interstitial", "searched": {"PET-MAD": {"starts": 142, "forms": 4, "paths": 186}, "r²SCAN": {"forms": 3, "paths": 1, "further_tops_looked_at": 4}}, "forms": [{"form": "A", "atoms_between_sites": ["Si", "Si"], "Si_atom_farthest_off_a_site": {"neighbours_A": {"Si": [2.24, 2.25, 2.26, 2.4], "Ti": [2.47, 2.6, 2.63, 2.73]}, "next_atom_beyond_those_A": 3.02, "Voronoi_volume_A3": 12.3, "from_the_nearest_Si_site_A": 1.22, "Bader_charge_e": -0.82}, "host_atoms_well_off_their_sites": 2, "over_the_lowest_form_eV": {"r²SCAN": 0.0}}, {"form": "B", "atoms_between_sites": ["Si", "Si", "Si"], "Si_atom_farthest_off_a_site": {"neighbours_A": {"Si": [2.25, 2.25, 2.27, 2.28], "Ti": [2.56, 2.56, 2.75, 2.77, 2.78]}, "next_atom_beyond_those_A": 3.68, "Voronoi_volume_A3": 12.1, "from_the_nearest_Si_site_A": 1.55, "Bader_charge_e": -0.78}, "host_atoms_well_off_their_sites": 3, "over_the_lowest_form_eV": {"r²SCAN": 0.06}}, {"form": "C", "atoms_between_sites": ["Si"], "Si_atom_farthest_off_a_site": {"neighbours_A": {"Si": [2.19, 2.19, 2.25, 2.26], "Ti": [2.56, 2.58, 2.63, 2.64]}, "next_atom_beyond_those_A": 3.06, "Voronoi_volume_A3": 11.4, "from_the_nearest_Si_site_A": 1.69}, "host_atoms_well_off_their_sites": 1, "over_the_lowest_form_eV": {"r²SCAN": 0.15}}], "main_hops": [{"hop": 1, "between_forms": ["A", "A"], "atoms_that_move_A": [["Si", 1.11], ["Si", 1.11]], "Si_at_the_top": {"neighbours_A": {"Si": [2.25, 2.28, 2.34, 2.57], "Ti": [2.45, 2.55, 2.62, 2.69]}, "next_atom_beyond_those_A": 3.08, "Voronoi_volume_A3": 12.8, "Bader_charge_e": -0.73}, "top_over_its_two_ends_eV": {"r²SCAN": [0.06, 0.06]}, "top_over_the_lowest_form_eV": {"r²SCAN": 0.06}}], "lowest_route_in_any_direction": {"hops_in_a_repeat": 2, "repeat_A": 4.78, "highest_hop": 1, "migration_barrier_eV": {"r²SCAN": 0.06, "PBEsol": 0.1, "RPBE": 0.08}}}], "at_the_interface": [{"defect": "the Si interstitial", "searched": {"PET-MAD": {"starts": 372, "forms": 33, "paths": 388}, "r²SCAN": {"forms": 7, "paths": 4, "further_tops_looked_at": 8}}, "forms": [{"form": "A", "atoms_between_sites": ["Si", "Si", "Si"], "Si_atom_farthest_off_a_site": {"height_A": -0.93, "neighbours_A": {"Si": [2.24, 2.25, 2.27, 2.31]}, "next_atom_beyond_those_A": 2.78, "Voronoi_volume_A3": 14.1, "from_the_nearest_Si_site_A": 1.42}, "host_atoms_well_off_their_sites": 3, "over_the_lowest_form_eV": {"r²SCAN": 0.0}}, {"form": "B", "atoms_between_sites": ["Si", "Si"], "Si_atom_farthest_off_a_site": {"height_A": -0.91, "neighbours_A": {"Si": [2.26, 2.26, 2.31, 2.32]}, "next_atom_beyond_those_A": 2.81, "Voronoi_volume_A3": 14.6, "from_the_nearest_Si_site_A": 1.32}, "host_atoms_well_off_their_sites": 2, "over_the_lowest_form_eV": {"r²SCAN": 0.01}}, {"form": "C", "atoms_between_sites": ["Si"], "Si_atom_farthest_off_a_site": {"height_A": -0.65, "neighbours_A": {"Si": [2.24, 2.27, 2.31, 2.43, 2.47, 2.78], "Ti": [2.61]}, "next_atom_beyond_those_A": 2.86, "Voronoi_volume_A3": 12.9, "from_the_nearest_Si_site_A": 1.8, "Bader_charge_e": -0.28}, "host_atoms_well_off_their_sites": 1, "over_the_lowest_form_eV": {"r²SCAN": 0.13}}, {"form": "D", "atoms_between_sites": ["Si", "Si"], "Si_atom_farthest_off_a_site": {"height_A": -0.86, "neighbours_A": {"Si": [2.16, 2.23, 2.29, 2.36]}, "next_atom_beyond_those_A": 2.62, "Voronoi_volume_A3": 13.5, "from_the_nearest_Si_site_A": 1.14}, "host_atoms_well_off_their_sites": 2, "over_the_lowest_form_eV": {"r²SCAN": 0.33}}, {"form": "E", "atoms_between_sites": ["Si", "Si"], "Si_atom_farthest_off_a_site": {"height_A": -1.97, "neighbours_A": {"Si": [2.2, 2.28, 2.3, 2.34, 2.54], "Ti": [2.57, 2.71, 2.82]}, "next_atom_beyond_those_A": 3.36, "Voronoi_volume_A3": 12.5, "from_the_nearest_Si_site_A": 1.56}, "host_atoms_well_off_their_sites": 1, "over_the_lowest_form_eV": {"r²SCAN": 0.38}}, {"form": "F", "atoms_between_sites": ["Si", "Si"], "Si_atom_farthest_off_a_site": {"height_A": -3.99, "neighbours_A": {"Si": [2.23, 2.23, 2.26, 2.3], "Ti": [2.56, 2.59, 2.72, 2.75, 2.77]}, "next_atom_beyond_those_A": 3.6, "Voronoi_volume_A3": 11.9, "from_the_nearest_Si_site_A": 1.61}, "host_atoms_well_off_their_sites": 2, "over_the_lowest_form_eV": {"r²SCAN": 0.62}}, {"form": "G", "atoms_between_sites": ["Si", "Si"], "Si_atom_farthest_off_a_site": {"height_A": -4.11, "neighbours_A": {"Si": [2.21, 2.24, 2.27, 2.3]}, "next_atom_beyond_those_A": 2.53, "Voronoi_volume_A3": 12.0, "from_the_nearest_Si_site_A": 1.39, "Bader_charge_e": -1.04}, "host_atoms_well_off_their_sites": 2, "over_the_lowest_form_eV": {"r²SCAN": 0.7}}], "main_hops": [{"hop": 1, "between_forms": ["A", "E"], "atoms_that_move_A": [["Si", 1.23], ["Si", 1.1]], "Si_at_the_top": {"height_A": -1.65, "neighbours_A": {"Si": [2.19, 2.29, 2.32, 2.39, 2.49], "Ti": [2.6, 2.66]}, "next_atom_beyond_those_A": 2.91, "Voronoi_volume_A3": 12.8}, "top_over_its_two_ends_eV": {"r²SCAN": [0.67, 0.29]}, "top_over_the_lowest_form_eV": {"r²SCAN": 0.67}}, {"hop": 2, "between_forms": ["B", "F"], "atoms_that_move_A": [["Si", 1.55], ["Si", 1.37], ["Si", 1.16], ["Si", 0.88]], "Si_at_the_top": {"height_A": -3.94, "neighbours_A": {"Si": [2.24, 2.28, 2.28, 2.32], "Ti": [2.53, 2.59, 2.63, 2.67]}, "next_atom_beyond_those_A": 2.98, "Voronoi_volume_A3": 12.1}, "top_over_its_two_ends_eV": {"r²SCAN": [0.67, 0.05]}, "top_over_the_lowest_form_eV": {"r²SCAN": 0.68}}, {"hop": 3, "between_forms": ["G", "F"], "atoms_that_move_A": [["Si", 1.51], ["Si", 1.35], ["Si", 1.01]], "Si_at_the_top": {"height_A": -3.66, "neighbours_A": {"Si": [2.23, 2.28, 2.41, 2.65], "Ti": [2.47, 2.52, 2.54, 2.72]}, "next_atom_beyond_those_A": 2.94, "Voronoi_volume_A3": 12.7, "Bader_charge_e": -0.94}, "top_over_its_two_ends_eV": {"r²SCAN": [0.11, 0.2]}, "top_over_the_lowest_form_eV": {"r²SCAN": 0.82}}, {"hop": 4, "between_forms": ["E", "G"], "atoms_that_move_A": [["Si", 1.99], ["Si", 1.04], ["Si", 0.81]], "Si_at_the_top": {"height_A": -2.57, "neighbours_A": {"Si": [2.24, 2.27, 2.33, 2.44, 2.81], "Ti": [2.59, 2.59]}, "next_atom_beyond_those_A": 3.2, "Voronoi_volume_A3": 13.7}, "top_over_its_two_ends_eV": {"r²SCAN": [0.57, 0.25]}, "top_over_the_lowest_form_eV": {"r²SCAN": 0.95}}], "lowest_route_along_[110]": {"hops_in_a_repeat": 5, "repeat_A": {"[110]": 7.16, "the normal to [110]": 4.13}, "highest_hop": 4, "migration_barrier_eV": {"r²SCAN": 0.95, "PBEsol": 0.87, "RPBE": 0.91}}, "lowest_route_along_the_normal_to_[110]": {"hops_in_a_repeat": 5, "repeat_A": {"[110]": 7.16, "the normal to [110]": 4.13}, "highest_hop": 4, "migration_barrier_eV": {"r²SCAN": 0.95, "PBEsol": 0.87, "RPBE": 0.91}}}], "result": {"in the perfect crystal": {"migration_barrier_eV": {"r²SCAN": 0.06, "PBEsol": 0.1, "RPBE": 0.08}}, "along [110]": {"migration_barrier_eV": {"r²SCAN": 0.95, "PBEsol": 0.87, "RPBE": 0.91}}, "along the normal to [110]": {"migration_barrier_eV": {"r²SCAN": 0.95, "PBEsol": 0.87, "RPBE": 0.91}}, "segregation_energy_eV_negative_if_bound": {"r²SCAN": -0.7, "PBEsol": -0.51, "RPBE": -0.79}, "easiest_top_over_the_lowest_state_in_the_perfect_crystal_eV": {"r²SCAN": 0.25, "PBEsol": 0.36, "RPBE": 0.12}, "easiest_direction_less_the_perfect_crystal_eV": {"r²SCAN": 0.89, "PBEsol": 0.77, "RPBE": 0.83}, "agreement": "The methods agree on the sign. In r²SCAN, PBEsol and RPBE the migration barrier is higher along the interface. They span 0.12 eV, or 13% of the largest.", "with_the_segregation_energy_counted": {"about": "That difference plus the segregation energy is the change in the activation energy of the flux that this defect carries, while it's dilute and in equilibrium with the perfect crystal. A strongly bound one soon fills its sites, and then gains less. Another defect may carry more.", "easiest_direction_less_the_perfect_crystal_eV": {"r²SCAN": 0.18, "PBEsol": 0.26, "RPBE": 0.04}, "agreement": "In r²SCAN and PBEsol that flux has a higher activation energy along the interface. In RPBE the difference is within 0.05 eV of zero. They span 0.22 eV, or 85% of the largest."}, "log10_rates": {"about": "The common logarithm of (kT/h) exp(−E/kT), per second, with that migration barrier as E. The prefactor is assumed, and entropies and correlation are left out, so it may be off by a few powers of ten. It's for a defect that is already there.", "at_100_C": {"easiest direction": {"r²SCAN": 0.1, "PBEsol": 1.1, "RPBE": 0.6, "spread": 1.0}, "perfect crystal": {"r²SCAN": 12.1, "PBEsol": 11.5, "RPBE": 11.8, "spread": 0.6}}, "at_400_C": {"easiest direction": {"r²SCAN": 6.0, "PBEsol": 6.6, "RPBE": 6.3, "spread": 0.6}, "perfect crystal": {"r²SCAN": 12.7, "PBEsol": 12.4, "RPBE": 12.5, "spread": 0.3}}}}, "structures": {"of": "the Si interstitial, at the interface, relaxed in r²SCAN", "cell_A": [[7.1153, 4.1324, 0.0], [-7.1577, 4.1324, 0.0], [-0.29, -1.2874, 25.1803]], "interface_at_z_A": 12.59, "symbols": "Ti Ti Ti C C C C C C C Si Si Si Si Si Si Si Si Si Si Si Si Si Ti Ti Ti Ti Ti Ti Ti Ti Ti Ti Ti Ti Ti Ti Ti Ti Ti C C C C C C C C C C C C C C C C C C C C C Ti Si Si Si Si Si Si Si Si Si Si Si Si Si Si Si Si Si Si Si Si Si Si Si Si Si Si Si Si Si Si Si Si Si Si Si Si Si Si Si Si Si Si Si Si Si Si Si Si Si Si Si Si Si Si Si Si Si Si", "lowest_form_A": [[0.91, 5.34, 23.76], [-1.34, 1.06, 23.67], [3.35, 1.14, 23.97], [0.28, 1.77, 21.86], [3.36, 1.15, 21.79], [2.33, 4.12, 21.94], [-0.73, 4.65, 21.86], [5.43, 3.49, 21.93], [-2.76, 2.28, 21.94], [-5.85, 2.92, 21.94], [0.93, 2.02, 23.76], [2.78, 3.62, 23.83], [5.71, 2.69, 23.83], [1.05, -0.41, 23.82], [-3.17, 2.8, 23.84], [-1.38, 4.42, 23.72], [-0.02, -0.04, 21.26], [-4.13, 3.52, 21.3], [2.01, 2.32, 21.26], [-1.06, 2.91, 21.24], [-2.12, 5.86, 21.26], [4.02, 4.67, 21.3], [0.96, 5.28, 21.22], [0.08, 4.53, 0.59], [4.76, 4.55, 0.71], [-4.59, 4.5, 0.71], [2.45, 4.57, 2.86], [0.11, 0.41, 2.86], [-2.3, 4.5, 2.86], [1.29, 2.5, 4.94], [-1.09, 6.64, 4.94], [-3.46, 2.53, 4.98], [3.73, 2.52, 7.08], [1.25, 6.67, 7.1], [-1.08, 2.53, 7.03], [-4.67, 4.6, 9.41], [0.18, 4.63, 9.15], [4.8, 4.52, 9.16], [2.51, 4.54, 11.26], [5.55, 3.37, 11.9], [-3.79, 5.2, 14.46], [-0.72, 4.62, 14.47], [5.4, 3.43, 14.29], [2.34, 4.04, 14.36], [-5.81, 2.86, 14.46], [0.28, 1.7, 14.42], [-2.74, 2.28, 14.42], [-2.43, 4.05, 16.92], [0.64, 3.47, 16.9], [-0.41, 6.43, 16.89], [3.7, 2.88, 16.87], [-4.45, 1.69, 16.9], [1.66, 0.52, 16.91], [-1.4, 1.09, 16.89], [-1.08, 2.88, 19.37], [1.99, 2.32, 19.38], [0.96, 5.26, 19.37], [-2.09, 5.85, 19.38], [4.03, 4.65, 19.41], [-4.14, 3.46, 19.4], [-0.03, -0.05, 19.39], [-2.19, 4.5, 11.34], [2.41, 3.1, 0.86], [2.5, 6.0, 0.73], [0.03, 7.27, 0.76], [0.13, 1.78, 0.74], [-2.3, 3.03, 0.72], [-2.26, 5.96, 0.86], [2.5, 1.76, 2.86], [4.82, 3.18, 2.87], [0.1, 5.92, 2.81], [-4.72, 3.15, 2.87], [-2.24, 1.78, 2.87], [0.06, 3.16, 2.8], [-3.5, 5.25, 4.97], [3.68, 3.9, 4.97], [1.26, 5.28, 4.95], [-5.8, 3.91, 4.98], [-1.09, 1.11, 4.95], [-1.05, 3.89, 4.92], [-3.44, 3.95, 7.14], [-1.11, 5.2, 7.01], [1.26, 3.92, 6.98], [3.64, 5.28, 7.07], [6.1, 3.94, 7.04], [1.28, 1.12, 7.1], [-2.29, 3.14, 9.18], [-1.92, 6.0, 9.16], [2.32, 3.28, 9.01], [2.55, 6.0, 9.18], [-0.0, 7.55, 9.25], [0.09, 1.84, 9.15], [-4.24, 2.95, 11.5], [-2.19, 1.69, 11.33], [1.67, 1.91, 11.66], [0.21, 5.64, 11.55], [-4.12, 3.44, 13.81], [-1.08, 2.91, 13.75], [-2.1, 5.71, 13.76], [2.02, 2.23, 13.88], [0.94, 5.24, 13.81], [0.04, -0.07, 13.84], [4.03, 4.68, 13.7], [-2.76, 2.28, 16.29], [0.29, 1.7, 16.3], [-0.73, 4.64, 16.32], [-3.79, 5.22, 16.32], [2.33, 4.06, 16.27], [-5.82, 2.87, 16.32], [5.39, 3.46, 16.23], [-1.4, 1.11, 18.77], [1.67, 0.53, 18.79], [0.63, 3.47, 18.77], [-2.44, 4.07, 18.79], [3.7, 2.89, 18.77], [-4.45, 1.7, 18.78], [-0.42, 6.44, 18.77], [-0.1, 3.22, 11.22], [0.77, -0.21, 11.47], [3.66, 2.42, 10.76]], "top_of_the_easiest_route_A": [[0.91, 5.34, 23.76], [-1.34, 1.06, 23.67], [3.35, 1.14, 23.97], [0.28, 1.77, 21.86], [3.36, 1.15, 21.79], [2.33, 4.12, 21.94], [-0.73, 4.65, 21.86], [5.43, 3.49, 21.93], [-2.76, 2.28, 21.94], [-5.85, 2.92, 21.94], [0.93, 2.02, 23.76], [2.78, 3.62, 23.83], [5.71, 2.69, 23.83], [1.05, -0.41, 23.82], [-3.17, 2.8, 23.84], [-1.38, 4.42, 23.72], [-0.02, -0.04, 21.26], [-4.13, 3.52, 21.3], [2.01, 2.32, 21.26], [-1.06, 2.91, 21.24], [-2.12, 5.86, 21.26], [4.02, 4.67, 21.3], [0.96, 5.28, 21.22], [0.05, 4.49, 0.6], [4.74, 4.51, 0.71], [-4.61, 4.46, 0.72], [2.41, 4.52, 2.89], [0.07, 0.36, 2.86], [-2.32, 4.45, 2.87], [1.24, 2.45, 4.93], [-1.15, 6.51, 4.94], [-3.51, 2.43, 4.99], [3.63, 2.43, 7.15], [1.16, 6.59, 7.21], [-1.14, 2.41, 7.1], [-4.72, 4.43, 9.39], [0.06, 4.45, 9.32], [4.75, 4.46, 9.17], [2.36, 4.42, 11.62], [5.32, 3.32, 11.79], [-3.8, 5.26, 14.45], [-0.72, 4.68, 14.5], [5.42, 3.47, 14.27], [2.35, 4.11, 14.3], [-5.8, 2.92, 14.46], [0.34, 1.73, 14.38], [-2.72, 2.33, 14.41], [-2.43, 4.09, 16.92], [0.65, 3.5, 16.88], [-0.4, 6.46, 16.9], [3.71, 2.92, 16.86], [-4.44, 1.72, 16.89], [1.68, 0.55, 16.92], [-1.38, 1.12, 16.86], [-1.07, 2.9, 19.36], [2.0, 2.34, 19.38], [0.97, 5.27, 19.37], [-2.09, 5.87, 19.38], [4.04, 4.67, 19.4], [-4.13, 3.48, 19.4], [-0.02, -0.03, 19.39], [-2.36, 4.4, 11.37], [2.38, 3.07, 0.87], [2.47, 5.96, 0.74], [0.0, 7.23, 0.77], [0.11, 1.75, 0.74], [-2.33, 3.0, 0.72], [-2.28, 5.91, 0.87], [2.47, 1.71, 2.88], [4.79, 3.14, 2.88], [0.09, 5.86, 2.82], [-4.74, 3.1, 2.87], [-2.28, 1.73, 2.87], [0.01, 3.11, 2.81], [-3.54, 5.15, 4.99], [3.62, 3.82, 4.99], [1.18, 5.17, 5.03], [-5.91, 3.75, 4.96], [-1.11, 1.09, 4.94], [-1.09, 3.83, 4.99], [-3.45, 3.79, 7.16], [-1.2, 5.16, 7.16], [1.22, 3.8, 7.11], [3.49, 5.2, 7.11], [5.71, 3.81, 6.85], [1.58, 1.0, 6.88], [-2.33, 3.01, 9.25], [-2.4, 5.88, 9.34], [2.46, 3.21, 9.24], [2.48, 5.85, 9.31], [-0.24, 6.94, 9.62], [-4.46, 2.91, 11.54], [-2.43, 1.62, 11.34], [3.04, 2.0, 11.45], [0.08, 5.66, 11.62], [-4.1, 3.5, 13.8], [-1.02, 2.94, 13.83], [-2.11, 5.76, 13.77], [2.04, 2.3, 13.71], [0.94, 5.31, 13.85], [0.06, -0.04, 13.78], [4.08, 4.74, 13.7], [-2.74, 2.32, 16.28], [0.33, 1.72, 16.28], [-0.73, 4.68, 16.33], [-3.79, 5.27, 16.3], [2.35, 4.1, 16.24], [-5.81, 2.92, 16.32], [5.41, 3.49, 16.22], [-1.39, 1.13, 18.76], [1.68, 0.55, 18.79], [0.64, 3.49, 18.76], [-2.44, 4.09, 18.79], [3.7, 2.92, 18.76], [-4.44, 1.72, 18.77], [-0.41, 6.47, 18.77], [-0.11, 3.32, 11.7], [0.66, 0.04, 11.46], [0.02, 0.55, 8.4], [0.61, 2.02, 10.02]]}, "notes_on_the_results": {"doubts": ["For the Si interstitial, at the interface: in this narrow cell its displaced atoms can form a row that closes on its own image, which is no lone defect. Such forms were set aside, with the hops whose proposed paths pass them, though one such form lies 0.41 eV lower in r²SCAN, at the relaxations' settings. "]}, "run_times": ["search for forms and paths on the learned potential PET-MAD, 2 runs (120 atoms): 305 to 4,224 s each on 16 vCPUs (AMD EPYC).", "r²SCAN relaxations of forms, paths and saddles in the DFT code, 13 runs (97 to 120 atoms): 291 to 1,865 s each on 8 vCPUs (AMD EPYC).", "search for forms and paths on the learned potential PET-MAD, 7 runs (97 to 120 atoms): 2 to 1,745 s each on 8 vCPUs (AMD EPYC, Intel Xeon).", "r²SCAN single point, with a search for lower electronic states, in the DFT code, 17 runs (96 to 120 atoms): 285 to 628 s each on 8 vCPUs (AMD EPYC, Intel Xeon).", "PBEsol stresses of the perfect crystal, for its lattice, in the DFT code (6 atoms): 76 s on 16 vCPUs (AMD EPYC).", "PBEsol single point, with a search for lower electronic states, in the DFT code, 7 runs (96 to 120 atoms): 170 to 299 s each on 8 vCPUs (AMD EPYC, Intel Xeon).", "RPBE stresses of the perfect crystal, for its lattice, in the DFT code (6 atoms): 59 s on 16 vCPUs (AMD EPYC).", "RPBE single point, with a search for lower electronic states, in the DFT code, 7 runs (96 to 120 atoms): 147 to 312 s each on 8 vCPUs (AMD EPYC)."]}